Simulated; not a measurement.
{"formula": "La3AlVSe7", "space_group": "P6_3", "property": "magnetic ordering temperature, exchange couplings and magnons", "method": {"name": "r²SCAN linear response, with a classical Monte Carlo", "program": "The DFT code and UppASD 6.0.2"}, "notes": ["These values belong to the calculated collinear order, which may well not be the real one, and another order would have others.", "The spins are turned slightly, with all the electrons free to relax, and the energy is mapped on E = −Σ J e·e over pairs of unit vectors, so a positive J favours parallel spins.", "The Curie–Weiss temperature is much rougher than an ordering temperature, and can have the wrong sign where couplings compete.", "A coupling's neighbours are the number of such pairs that an atom of its first site has, on average.", "With the same couplings, quantum spins S would have mean-field and Curie–Weiss temperatures (S + 1)/S times as large as these classical ones.", "The remaining notes are on the crystal's structure and ground state.", "Without a U, the gap in r²SCAN+rVV10 of a compound with moments on an open d shell can be several times too narrow.", "r²SCAN+rVV10 can choose the wrong magnetic order, or give one to a crystal that really has none."], "caution": "Some of these results are doubtful; see the notes after them.", "structure": {"cell": {"a": 10.468, "c": 6.445}, "sites": [["La", "6c", 0.1544, 0.3759, 0], ["Al", "2b", "1/3", "2/3", 0.4177], ["V", "2a", 0, 0, 0.315], ["Se", "2b", "1/3", "2/3", 0.7826], ["Se", "6c", 0.098, 0.2341, 0.5666], ["Se", "6c", 0.0915, 0.5684, 0.2777]], "relaxed_in": "r²SCAN+rVV10", "starting_structure": "a guess, made by putting other elements into another crystal's structure, and relaxing or resizing it with learned potentials"}, "values": {"neel_temperature_K": null, "mean_field_temperature_K": 285, "curie_weiss_temperature_K": -234, "model_keeps_the_order": true, "magnon_bandwidth_meV": 56, "fastest_magnon_speed_km_per_s": 27, "mean_spins_with_what_they_induce_μB": {"V": 2.88}, "chief_couplings": [{"pair": "V–V", "distance_Å": 3.22, "neighbours": 2, "spins": "opposed", "J_meV": -33.3}, {"pair": "V–V", "distance_Å": 6.44, "neighbours": 2, "spins": "parallel", "J_meV": 3.3}, {"pair": "V–V", "distance_Å": 9.67, "neighbours": 2, "spins": "opposed", "J_meV": -0.31}]}, "ground_state": {"method": "r²SCAN+rVV10", "program": "dft", "energy_above_hull_meV_per_atom": 0, "magnetic_order": "antiferromagnetic"}, "notes_on_the_results": {"notes": ["In this calculation it is an insulator.", "All of one atom's couplings add up to: V +73.6 meV. In such a sum each counts as positive where it favours this order. The model fades them out between 7 and 14 Å, and each sum is of the faded ones, though the chief couplings are given whole. In the model, parallel spins lie 67 meV per spin above this order, with the structure held.", "This order isn't quite stable in the model, but cooling it in UppASD finds nothing that is lower by a thousandth of its energy.", "In a classical Monte Carlo (UppASD) it orders at 4.2 K, against 285 K in mean field. Its couplings of over a twentieth of the strongest join the spins only into chains. The Monte Carlo's figure then rests on what little holds the order together, and on the shape of the sample that was simulated, so it isn't given as a value. Whether and where the real crystal orders would also depend on quantum fluctuations and on the anisotropy, which is left out.", "The magnons are from linear spin-wave theory without anisotropy. The long waves' speed in the slowest direction couldn't be settled.", "The response is on a k-mesh of 45 points, with a smearing of 0.05 eV."]}, "run_times": {"this_property": ["r²SCAN single point (24 atoms, 45 k-points, spin-polarised, light settings): 17 s on 16 vCPUs (AMD EPYC).", "r²SCAN single point with exchange couplings (24 atoms, 45 k-points, spin-polarised): 4.2 min on 16 vCPUs (Intel Xeon).", "UppASD, classical Heisenberg Monte Carlo temperature scan with the model's ground state and spin waves (2 spins and 38 couplings per cell, supercells of some thousands of spins): 3.1 min on 2 vCPUs (AMD EPYC).", "Together these used 78 vCPU-minutes."]}}